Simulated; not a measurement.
{"formula": "Zn4P6N12Te", "space_group": "I-43m", "property": "lattice thermal conductivity", "of": {"temperature_K": 300}, "method": {"name": "the phonons' Boltzmann equation with three-phonon, four-phonon and isotope scattering, and wave-like tunnelling between branches, on forces from r²SCAN", "program": "The DFT code, phono3py 4.13 and FourPhonon 1.3, with our own scripts for the force constants and the isotopes' scattering", "known_error": "In our test of r²SCAN near 300 K on 44 crystals that are bonded in three dimensions, it lay typically 13% above single crystals' measured values and 50% above polycrystals', and one in ten was off by a factor of 2. Our tests used an earlier version of our scripts."}, "notes": ["The conductivity is a mean over directions, for the perfect lattice as it is at 0 K, whether or not that survives to this temperature.", "The force constants were fitted to the forces in 48 randomly displaced supercells, with Born charges found by perturbation theory with r²SCAN.", "The strongest bonds set the cubic forces' share, which says little of a loosely held atom.", "The carriers' medians are weighted by the heat that each mode carries, and that of the free path needn't be the product of the other two. These medians follow whichever modes still carry the heat, so more scattering can raise them.", "Branches are counted from the lowest at each wavevector.", "The phonons' mesh has 343 wavevectors, and a listed mode's share of the heat is that of all its equivalent wavevectors together. The modes nearest Γ also stand for the longer waves that the mesh misses, so their shares, and those of the lowest frequencies, depend on the mesh.", "Tunnelling between branches is in the conductivity, and is left out of the shares of the heat and of the medians.", "The crystal is taken as perfectly ordered, and any mixing of its elements on one kind of site, as in a solid solution, would usually lower the conductivity, and greatly if their masses differ widely.", "Wavevectors q are in the reciprocal axes of the conventional cell.", "The values leave out spin–orbit coupling.", "The remaining notes are on the crystal's structure and ground state.", "The gap in r²SCAN is typically 20 to 30% too narrow, by our tests.", "With spin–orbit coupling a gap in r²SCAN is usually too narrow, so it needn't be nearer the real one than the gap without."], "values": {"conductivity_W_per_m_K": null, "isotopically_pure_conductivity_W_per_m_K": null, "conductivity_in_100_nm_grains_W_per_m_K": 6.4, "frequency_below_which_heat_is_carried_in_100_nm_grains_cm-1": {"50%": 131, "90%": 453}, "percent_of_heat_by_the_lowest_three_branches_in_100_nm_grains": 36, "lattice_thermal_diffusivity_mm2_per_s": null, "isochoric_heat_capacity_MJ_per_m3_K": 2.02, "heat_carriers": null, "frequency_below_which_heat_is_carried_cm-1": {"50%": 54, "90%": 234}, "percent_of_heat_by_frequency_cm-1": {"0 to 50": 38, "50 to 100": 38, "100 to 150": 10, "150 to 200": 2, "200 to 250": 3, "250 to 300": 2, "300 to 350": 2, "350 to 400": 1, "over 400": 4}, "percent_of_heat_by_branch": {"1": 37, "2": 26, "3": 13, "4": 2, "5": 2, "6": 6, "7 to 69": 14}, "modes_that_carry_the_most_heat": [{"branch": 1, "at": "q = (1/7, 1/7, 0)", "equivalent_wavevectors": 12, "frequency_cm-1": 31, "speed_km_per_s": 3.7, "lifetime_ps": null, "percent_of_heat": null}, {"branch": 2, "at": "q = (1/7, 1/7, 0)", "equivalent_wavevectors": 12, "frequency_cm-1": 38, "speed_km_per_s": 4.3, "lifetime_ps": null, "percent_of_heat": null}, {"branch": 3, "at": "q = (1/7, 1/7, 0)", "equivalent_wavevectors": 12, "frequency_cm-1": 63, "speed_km_per_s": 6.7, "lifetime_ps": null, "percent_of_heat": null}, {"branch": 1, "at": "q = (2/7, 1/7, 1/7)", "equivalent_wavevectors": 24, "frequency_cm-1": 55, "speed_km_per_s": 3.3, "lifetime_ps": null, "percent_of_heat": null}, {"branch": 2, "at": "q = (2/7, 1/7, 1/7)", "equivalent_wavevectors": 24, "frequency_cm-1": 58, "speed_km_per_s": 3.2, "lifetime_ps": null, "percent_of_heat": null}, {"branch": 2, "at": "q = (2/7, 0, 0)", "equivalent_wavevectors": 6, "frequency_cm-1": 52, "speed_km_per_s": 3.8, "lifetime_ps": null, "percent_of_heat": null}, {"branch": 1, "at": "q = (2/7, 0, 0)", "equivalent_wavevectors": 6, "frequency_cm-1": 52, "speed_km_per_s": 3.8, "lifetime_ps": null, "percent_of_heat": null}, {"branch": 1, "at": "q = (2/7, 2/7, 0)", "equivalent_wavevectors": 12, "frequency_cm-1": 59, "speed_km_per_s": 3.2, "lifetime_ps": null, "percent_of_heat": null}], "heat_capacity_weighted_anharmonic_linewidth_percent_of_frequency": 0.71, "cubic_forces_at_classical_thermal_displacements_percent_of_harmonic": 12, "four_phonon_percent_of_heat_carrying_phonons_scattering": null, "tunnelling_percent_of_conductivity": null}, "structure": {"cell": {"a": 8.3}, "sites": [["Zn", "8c", 0.1804, 0.1804, 0.1804], ["P", "12d", 0.25, 0.5, 0], ["N", "24g", 0.1423, 0.1423, 0.4172], ["Te", "2a", 0, 0, 0]], "relaxed_in": "r²SCAN", "starting_structure": "a guess, made by putting other elements into another crystal's structure, and relaxing or resizing it with learned potentials"}, "ground_state": {"method": "r²SCAN", "program": "dft", "energy_above_hull_meV_per_atom": 0, "magnetic_order": "none"}, "notes_on_the_results": {"notes": ["The isotopes' scattering is by Tamura's formula, with each atom's density of modes from our own sum over 14,492 wavevectors, in place of phono3py's widths. The Boltzmann equation's time includes two further solutions that were made as checks.", "The bulk crystal's conductivity isn't settled, since in the relaxation-time approximation it changes by 29% between a coarser mesh of phonons and this one. That goes for the figures that rest on it too, and the value in grains and the shares of the heat are only rough.", "In a piezoelectric crystal single modes' lifetimes are sensitive to the dynamical quadrupoles, which are left out. So the listed modes have no lifetimes or shares of the heat, and only the speed is given for the carriers.", "The conductivity would be 6% higher without four-phonon scattering, and unchanged in the relaxation-time approximation.", "Our own correction for the longest sound waves, which phono3py's mesh samples poorly, gives 24% of the conductivity.", "The grains' walls are taken to scatter every phonon. The conductivity in grains includes 0.31 W/(m K) of tunnelling, which was calculated again with the walls' scattering added to the modes' widths.", "By the fitted force constants, the lowest optical mode at Γ is 100 cm⁻¹, with 44% of its kinetic energy on Zn and 42% on Te; and the lowest mode of the waves that double the cell, at N, is 74 cm⁻¹, with 53% of its kinetic energy on Te and 40% on Zn. A mode can be low because its atoms are heavy, so these shares needn't show which atom is held most loosely.", "A separate calculation of its harmonic spectrum, by frozen waves, found no imaginary mode at its own wavevectors."]}, "run_times": {"this_property": ["Drawing of randomly displaced supercells: 2 s on 4 vCPUs (AMD EPYC).", "r²SCAN single point, 32 runs: from 10 s (115 atoms, 2 k-points) to 35 s (115 atoms, 9 k-points) on 16 vCPUs (AMD EPYC), summing to 7.5 min.", "r²SCAN single point, 20 runs: from 9 s (69 atoms, 2 k-points) to 23 s (92 atoms, 2 k-points) on 4 vCPUs (AMD EPYC), summing to 5.9 min.", "r²SCAN DFPT permittivity and Born charges with their ground state (23 atoms, 32 k-points, further k-points of its own for the field's response): 13 s on 16 vCPUs (AMD EPYC).", "phono3py and FourPhonon, phonon Boltzmann transport with three-phonon scattering and randomly sampled four-phonon processes, after a fit of force constants to given forces (23 atoms, 343 three-phonon q-points): 2.9 min on 16 vCPUs (Intel Xeon).", "Together these used 3.2 vCPU-hours."]}}